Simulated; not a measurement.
{"formula": "La5AgBi3", "space_group": "P6_3/mcm", "property": "Bader charges", "method": {"name": "r²SCAN+rVV10, with Bader's analysis of the density", "program": "our DFT code", "known_error": "In our tests on over 100 crystals, our DFT code's and VASP's mean charges of an element differed by 0.01 e in the median, and by about 0.3 e at most, in perchlorates, where our DFT code's match a calculation with all the electrons."}, "notes": ["Sites are numbered by element in the order of the structure's list, and are given only where an element's atoms differ by 0.05 e or more.", "A Bader charge is not an oxidation state: in a salt it's usually smaller, and in an alloy it also counts how the atoms share the space.", "Our own script averages the atoms' charges, and gives any maximum of the density on a bond between two like atoms of a non-metal or metalloid to those atoms.", "Electrons between the atoms, as in an electride, count as an atom's unless the density has a maximum there.", "The values leave out spin–orbit coupling."], "caution": "The crystal's structure or ground state is in some doubt; see the notes after the results.", "structure": {"cell": {"a": 9.857, "c": 6.741}, "sites": [["La", "4d", "1/3", "2/3", 0], ["La", "6g", 0.2724, 0, 0.25], ["Ag", "2b", 0, 0, 0], ["Bi", "6g", 0.6227, 0, 0.25]], "relaxed_in": "r²SCAN+rVV10", "starting_structure": "a guess, made by putting other elements into a known structure and scaling its cell"}, "values": {"mean_charges_e": {"La": 1.15, "Ag": -0.92, "Bi": -1.62}, "charges_of_unlike_sites_e": {"La1": 0.91, "La2": 1.31}, "mean_basin_volumes_Å3": {"La": 26.3, "Ag": 27.9, "Bi": 41.5}}, "ground_state": {"method": "r²SCAN+rVV10", "program": "our DFT code", "energy_above_hull_meV_per_atom": 16, "magnetic_order": "ferromagnetic", "kind_of_order_is_decided_in_this_method": false}, "notes_on_the_results": {"notes": ["The remaining notes are on the crystal's structure and ground state.", "The magnetic order is undecided, since the lowest states are too close to rank with confidence. DFT often gives a metal weak moments that the real one lacks, so this one's may not be real."]}, "run_times": {"this_property": ["Our DFT code, r²SCAN+rVV10 single point with Bader charges (18 atoms, 200 k-points, spin-polarised): 12 min on 16 vCPUs (Intel Xeon)."]}}